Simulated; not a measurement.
{"property": "binding of a point defect to a dislocation", "host": "Al", "host_structure": "fcc", "dislocation": "1/2⟨110⟩ edge dislocation", "burgers_vector": "1/2⟨110⟩, 2.84 Å long", "line": "⟨112⟩", "glide_plane": "{111}", "defect": "Ru in place of Al", "series": ["Substitutes for Al, and its vacancy, at the 1/2⟨110⟩ edge dislocation in Al, by defect", "Ru in place of Al at the dislocations of Al, by dislocation", "Substitutional Ru at the 1/2⟨110⟩ edge dislocation in fcc elements, by host"], "definition": "The defect's energy in the perfect crystal less that at its best place found at the core, each over the same cell without it, so that a positive value means attraction. The defect is defined by the atoms added and removed, and may take any shape.", "cell": "A periodic cell of 744 atoms, 9.8 Å long along the line, has two straight dislocations of opposite sign. Each lies 25 Å from the nearest other, and the cell was strained to cancel its mean normal stresses across the line, which leaves shear stresses of up to 0.4 GPa. Like dislocations repeat every 44 Å on a glide plane, which makes a split or spread core narrower than a lone one. One dislocation takes the defect.", "method": "Plane-wave PAW DFT in our DFT code, at 0 K, with no vibrations or spin–orbit coupling. Every run has a cutoff of 330 eV (the middle of its fade, and below the program's default for many elements) and Gaussian smearing of 0.25 eV. PBEsol relaxed the structures, at its own lattice. The values in r²SCAN and RPBE are single points on those, scaled to each one's own volume. Each supercell's energy follows our DFT code's search for lower electronic states, magnetic ones included. The reference is a perfect supercell of 288 atoms with the same length along the line. Forces are under 0.02 eV/Å, with the atoms over 11 Å across the line from the defect held, on a 1×1×2 k-mesh that is shifted by a quarter step. Half-shifted meshes of 2×2×7 and 3×3×7 in the two cells, run from the same moments with no new search, change PBEsol's binding by -0.05 eV, which is added to each method's value. They also decide between places within 0.08 eV.", "search": "At the core the learned potential PET-MAD made 45 relaxations, from unlike sites and from random leaps. DFT relaxed 6 structures: the lowest of those and some sites picked for their strain or bonding. The perfect crystal was searched likewise, with 1 in DFT.", "known_errors": "This kind of calculation narrowly missed its check against measurements. r²SCAN gave 9 of 13 bindings within a factor of 1.5 (median error 18%), while H in Al, N in Fe, O in Ta and Ag in Al were 36 to 70% too weak. Differences between like cases had 13 of 16 signs right, but a median error of 53%, where 50% was allowed. That covers only the hosts Al, Fe, Ni, Cu, Ag, Ta and W. In a test with embedded-atom potentials, this cell bound a vacancy 16% more strongly in Al and 26% more strongly in Cu than a cell over twice as wide. In 5 DFT repeats, a line at least half as long again changed the binding by 0.015 eV (3%) on average. In 11 random cases, a search twice as wide and from another seed changed none by over 0.03 eV (3%). On nine bindings in Al, Cu, Mo and W, eight of them in smaller cells, r²SCAN in VASP differed by 0.012 eV (2%) on average, and by at most 0.035 eV (9%). On 27 in Al, Nb and Ta it differed by 0.029 eV (4%) on average, and most for Fe, whose moments differed too: by 0.12 eV (14%) in Ta, and by 0.23 eV in Nb, where our DFT code found no binding. In 58 tests of r²SCAN, PBEsol and RPBE on small cells, these settings gave forces within 0.5% of those at 600 eV with the default cores.", "binding_energy_eV": {"PBEsol": 0.21, "r²SCAN": 0.18, "RPBE": 0.19}, "agreement": "All find attraction. They span 0.03 eV, or 16% of their mean size.", "second_code": {"about": "r²SCAN single points on the same structures and k-points, in VASP at 520 eV with its own PAW files and from the same starting moments, without the finer meshes' correction.", "binding_eV": {"VASP": 0.23, "our DFT code": 0.23}}, "by_place": {"about": "PBEsol's binding at each unlike place that it relaxed, on the relaxations' mesh, plus the finer meshes' change of the best place's binding. So the other rows can be 0.1 eV off.", "columns": ["x from the core's middle (Å)", "y", "the clean site's volume (% over the crystal's)", "nearest atoms", "binding (eV)"], "rows": [[4.6, -1.1, -1.9, "11 Al at 2.60–2.81 Å", 0.21], [3.2, -1.2, -2.0, "11 Al at 2.59–2.81 Å", 0.21], [-2.0, -1.2, -1.7, "11 Al at 2.58–2.81 Å", 0.19], [3.3, -3.4, -2.4, "12 Al at 2.66–2.85 Å", 0.06], [3.4, -12.7, 0.0, "12 Al at 2.74–2.77 Å", 0.03, "between the dislocations"], [-2.3, 1.5, 8.0, "12 Al at 2.63–3.02 Å", -0.4]]}, "structures_in_PBEsol": {"about": "Of the main states. Atoms are given in Å from the guest, with z along the line, and at the core y normal to {111}. The crystal's nearest neighbours are 2.84 Å apart. A Löwdin charge depends on its basis, and suits only a comparison of the two places.", "clean_core": {"atoms_unlike_the_crystal's_by_common_neighbour_analysis_in_4.92_ang_of_line": {"hcp": 7, "other": 8}}, "at_the_core": {"ang_from_the_core's_middle": 4.7, "side": "the extra half-plane's (compressed)", "clean_site's_Voronoi_volume_percent_over_the_crystal's": -1.9, "nearest_atoms": "11 Al at 2.60–2.81 Å", "ang_off_its_site": 0.13, "host_atoms_that_moved_over_0.3_bonds": 0, "Lowdin_charge_e": 0.17, "moment_added_to_the_cell_muB": 0.0, "atoms": ["Ru 0.00 0.00 0.00", "Al -2.59 0.16 -0.08", "Al 2.60 0.31 0.10", "Al 1.42 -2.10 -0.73", "Al -1.31 0.17 2.30", "Al 1.29 0.24 -2.31", "Al -1.28 -2.21 -0.75", "Al 0.68 2.38 1.06", "Al 0.07 -2.16 1.66", "Al -0.74 2.33 -1.25", "Al -1.31 0.00 -2.46", "Al 1.33 0.13 2.48", "Al -2.51 2.53 1.32", "Al 2.33 2.64 -1.46", "Al -2.68 -2.29 1.69", "Al 2.84 -2.11 1.75", "Al 0.08 -2.25 -3.27"]}, "in_the_perfect_crystal": {"nearest_atoms": "12 Al at 2.75–2.76 Å", "ang_off_its_site": 0.0, "host_atoms_that_moved_over_0.3_bonds": 0, "Lowdin_charge_e": 0.21, "moment_added_to_the_cell_muB": 0.0, "atoms": ["Ru 0.00 0.00 0.00", "Al 0.00 -2.24 1.59", "Al 0.00 2.25 -1.59", "Al 2.75 0.00 0.00", "Al -2.75 0.00 0.00", "Al -1.38 -2.25 -0.80", "Al 1.38 2.25 0.80", "Al 1.37 -2.25 -0.80", "Al -1.37 2.25 0.80", "Al 1.38 0.00 2.39", "Al -1.38 0.00 -2.39", "Al 1.37 0.00 -2.40", "Al -1.37 0.01 2.40", "Al 2.86 -2.33 1.65", "Al -2.86 2.33 -1.65", "Al -2.86 -2.33 1.65", "Al 2.86 2.33 -1.65", "Al 0.00 -2.32 -3.33", "Al 0.00 2.32 3.33"]}}, "run_times": ["PBEsol relaxation of the host alone in the dipole's cell, with a search for lower electronic states, in our DFT code (744 atoms): 41 s on one H100.", "a search of a defect's sites and shapes, with the learned potential PET-MAD, 2 runs (288 to 744 atoms): 104 to 212 s each on 16 vCPUs (AMD EPYC).", "PBEsol relaxation of the defect in the dipole's cell, with a search for lower electronic states, in our DFT code, 5 runs (744 atoms): 47 to 55 s each on one H100.", "PBEsol relaxation of the defect in the dipole's cell, with a search for lower electronic states, in our DFT code (744 atoms): 47 s on one H200.", "PBEsol single point of the host alone in the dipole's cell, on a finer mesh, in our DFT code (744 atoms): 31 s on one H100.", "PBEsol single point of the defect in the dipole's cell, on a finer mesh, in our DFT code, 2 runs (744 atoms): 31 to 34 s each on one H200.", "PBEsol single point of the defect in the dipole's cell, on a finer mesh, in our DFT code (744 atoms): 34 s on one H100.", "r²SCAN single point of the defect in the dipole's cell, with a search for lower electronic states, in our DFT code (744 atoms): 59 s on one H100.", "r²SCAN single point of the host alone in the dipole's cell, with a search for lower electronic states, in our DFT code (744 atoms): 47 s on one H100.", "RPBE single point of the defect in the dipole's cell, with a search for lower electronic states, in our DFT code (744 atoms): 41 s on one H100.", "RPBE single point of the host alone in the dipole's cell, with a search for lower electronic states, in our DFT code (744 atoms): 30 s on one H200.", "PBEsol relaxation of the host alone in the perfect supercell, with a search for lower electronic states, in our DFT code (288 atoms): 209 s on 8 vCPUs (AMD EPYC).", "PBEsol relaxation of the defect in the perfect supercell, with a search for lower electronic states, in our DFT code (288 atoms): 375 s on 8 vCPUs (AMD EPYC).", "PBEsol single point of the host alone in the perfect supercell, on a finer mesh, in our DFT code (288 atoms): 161 s on 32 vCPUs (AMD EPYC).", "PBEsol single point of the defect in the perfect supercell, on a finer mesh, in our DFT code (288 atoms): 177 s on 32 vCPUs (AMD EPYC).", "r²SCAN single point of the defect in the perfect supercell, with a search for lower electronic states, in our DFT code (288 atoms): 656 s on 8 vCPUs (AMD EPYC).", "r²SCAN single point of the host alone in the perfect supercell, with a search for lower electronic states, in our DFT code (288 atoms): 309 s on 8 vCPUs (AMD EPYC).", "RPBE single point of the defect in the perfect supercell, with a search for lower electronic states, in our DFT code (288 atoms): 369 s on 8 vCPUs (AMD EPYC).", "RPBE single point of the host alone in the perfect supercell, with a search for lower electronic states, in our DFT code (288 atoms): 231 s on 8 vCPUs (AMD EPYC)."]}